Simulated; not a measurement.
{"reaction": "RuO4 + Si(NH2)4 → RuO3(NHSi(NH2)3)(OH)", "site": "Si(NH2)4 stands for an amino group. The surface is silicon nitride.", "what": "Addition across Ru=O. It breaks H–N, and makes Ru–N and H–O.", "about": "In area-selective deposition, unwanted growth often starts at a few sites or flaws of the surface that should stay bare. This is one first reaction at such a site, of a precursor, a fragment of one, an inhibitor, a co-reactant or a by-product. The second reactant is a small molecule that stands for one site of a surface, and its other groups only cap the bonds that would go on into the solid. It's free in the gas, so it lacks the solid's stiffness, crowding and neighbouring sites, and a cap that bends round and binds can set a value or a trend. Each molecule is taken as a monomer, though some dimerise, as many of Al's do. The entropies and rates are those of two free molecules, so they don't give a chance of sticking to a surface. The reaction was listed by rule, so the same pair may react faster in another way, and its molecules may never have been made. A complex may be held by a cap, and needn't be the lowest. Formulas show which atoms were joined at the start, and no multiple bonds.", "method": {"program": "PySCF 2.15.1, in Gaussian basis sets with density fitting. Elements beyond Kr have scalar-relativistic core potentials, and lighter ones no relativity.", "search": "The learned potential OrbMol-v2 searched each molecule's shapes, conformers and spins. It sought the path from random guesses with the bonds half made, and by drawing the free molecules together, and followed each saddle down on both sides. Isomers of one complex are taken to interconvert freely.", "structures": "The lowest few forms of each molecule and the lowest path's saddles were relaxed in ωB97X-D3(BJ), in def2-TZVP with def2-SVP on C and H. So were that path's intermediates, and the reactants' complex and the deepest one where the potential binds them by over 34 kJ/mol, in one whole spin. That functional also gave the harmonic vibrations (by finite differences), the dipoles, the Mayer bond orders and the Hirshfeld charges, whose free atoms are spherical, spin-restricted Hartree–Fock ones.", "energies": "Single points on those structures in def2-TZVPD, with no counterpoise correction. ωB97M-V is the main method, and each molecule has the spin that is lowest in it. Open shells are unrestricted, and so is a singlet saddle, pair's complex or molecule with a partly filled d shell, where ωB97X-D3(BJ) finds that lower. Those states were tested for stability only in that functional, from which the others start. The d⁰ molecules of Cr, Ru and Os were tested too, unless a doubt says otherwise, but are taken as open shells only where all four functionals prefer that by 8 kJ/mol or more, since exact exchange favours it. Other singlet molecules are restricted and untested. r²SCAN has no exact exchange, and usually puts barriers too low. Spin–orbit coupling is left out, but for the levels of free O, OH and halogen atoms, which are from separate first-order PBE0 runs in our DFT code.", "thermal_terms": "Ideal gases at 1 bar, of rigid rotors with unscaled harmonic vibrations, each in one conformer. The entropy of modes under about 100 cm⁻¹ is damped by Grimme's formula. All the methods share these terms.", "rates": "Transition-state theory from the free reactants over each saddle, with Eckart's tunnelling. That is in series with their meeting, as hard spheres 5 Å across, and with the products' parting, by detailed balance with such a meeting (or for a single product, with its falling apart at kT/h). They're forward rates, in the limit of high pressure, with any complex in a steady state. An error of 10 kJ/mol changes one eightfold at 300 °C. The shared entropies' error can be tenfold too, and isn't in the spread."}, "known_errors": ["Against measurements on small molecules, ωB97M-V missed three of our five marks. Its reaction enthalpies are off by 7 kJ/mol on average (8%) in 27 cases with no transition metal, which passed, and by 20 (24%) in 14 with one, which missed. Its 16 rates of abstraction are off threefold on average, which passed. Its 12 other rates are off twentyfold, and their changes between like cases by 106%, which missed. The worst are its only two of transition metals: Ti(NMe2)4 with NH3 is ten million times too slow, for no known reason, and Fe(CO)4 with H2, which changes spin, 20,000 times too fast. Its 20 activation energies are off by 7 kJ/mol (42%), which missed. In that order CCSD(T), which lacks that Ti case, is off by 6%, 16%, elevenfold, eightfold and 21%. Four more cases have no calculated rate. Nearly all the rates are of silanes and germanes, and none is of Mo, W, Ru, Rh or Ir, nor of an exchange between centres, a silylation, an addition to an oxo or a transfer of O.", "In 47 random cases with a rate, most of them small, a separate search from other random starts gave one over ten times higher in 1 (2%), by 300,000 times, and over ten times lower in 2.", "DFT refines only the potential's lowest saddle for a stage, unless that fails. ", "No site's model was checked against a measurement on a surface. So a small difference between two sites may be chance."], "molecules": {"RuO4": {"spin": "singlet", "charges_e": ["Ru +1.07"], "dipole_D": 0.0, "symmetry_number": 12}, "Si(NH2)4": {"spin": "singlet", "reacting_bonds": ["H–N 1.01 Å, order 0.95"], "dipole_D": 0.01, "symmetry_number": 4}, "RuO3(NHSi(NH2)3)(OH)": {"spin": "singlet", "reacting_bonds": ["Ru–N 1.89 Å, order 1.07", "H–O 0.97 Å, order 0.95"], "charges_e": ["Ru +1.00"], "dipole_D": 3.09, "symmetry_number": 1}}, "the_parted_bond_in_the_product": "H–N 3.07 Å, order 0.00", "reaction_enthalpy_at_298_K_kJ_mol": {"ωB97M-V": 88.0, "PW6B95-D3(BJ)": 78.1, "PBE0-D3(BJ)": 78.8, "r²SCAN-D4": 72.2, "range": "15.8 kJ/mol, 20% of their mean size", "signs": "agree"}, "of_which_zero_point_kJ_mol": 2.6, "reaction_entropy_at_298_K_J_mol_K": -135.0, "ωB97M-V_reaction_free_energy_at_1_bar_kJ_mol": {"100 °C": 139.3, "200 °C": 154.0, "300 °C": 168.5, "400 °C": 183.0}, "paths": [{"whole_spin": "singlet", "tries": 176, "path": "The lowest found. A lower one may exist.", "stages": [{"saddle_between": "the reactants' complex and the product, by descents on the potential, whose saddle is like this one", "imaginary_mode_cm-1": "1438i", "enthalpy_over_the_free_reactants_at_298_K_kJ_mol": {"ωB97M-V": 130.1, "PW6B95-D3(BJ)": 123.2, "PBE0-D3(BJ)": 116.1, "r²SCAN-D4": 102.3, "range": "27.8 kJ/mol, 24% of their mean size", "signs": "agree"}, "of_which_zero_point_kJ_mol": -11.3, "entropy_at_298_K_J_mol_K": -140.9, "parting": ["H–N 1.34 Å, order 0.37"], "forming": ["Ru–N 2.18 Å, order 0.64", "H–O 1.16 Å, order 0.57"], "charge_on_the_first_reactants_atoms_e": -0.06, "spin_on_them": 0.15, "structure_Å": "Ru 0.00 0.00 0.00; O -1.01 0.55 1.19; O -0.71 -0.58 -1.57; O 1.50 0.73 0.03; O 0.31 -1.63 0.39; N -0.58 1.70 -1.24; H 0.24 2.23 -1.50; H -0.81 0.54 -1.86; Si -1.96 2.70 -0.79; N -2.01 3.48 0.72; H -1.47 4.32 0.88; H -2.14 2.95 1.56; N -1.87 3.98 -1.93; H -2.50 4.76 -1.84; H -1.69 3.78 -2.91; N -3.24 1.57 -0.78; H -3.27 0.76 -1.39; H -4.13 1.78 -0.38"}]}], "rates": {"°C": [100, 200, 300, 400], "log10_rate_constant_cm3_per_molecule_and_s": {"ωB97M-V": [-31.5, -27.8, -25.3, -23.5], "PW6B95-D3(BJ)": [-30.5, -27.0, -24.7, -23.0], "PBE0-D3(BJ)": [-29.5, -26.2, -24.0, -22.4], "r²SCAN-D4": [-27.6, -24.7, -22.8, -21.4], "range": [3.9, 3.1, 2.5, 2.1]}, "ωB97M-V_log10_chance_per_collision": [-21.9, -18.3, -15.9, -14.1], "ωB97M-V_limited_at_300_°C_by": "a saddle", "ωB97M-V_tunnelling_factor_at_the_highest_saddle": [4.4, 2.4, 1.8, 1.5]}, "doubts": ["Some of these results are doubtful; see the notes after them."], "notes_on_the_results": {"doubts": ["In ωB97X-D3(BJ) RuO3(NHSi(NH2)3)(OH) has a singlet form at least 170 kJ/mol lower, in which a new N–O bond has formed, so it may not last.", "RuO3(NHSi(NH2)3)(OH) also has a triplet, whose energy over the closed shell in kJ/mol is -28 in ωB97M-V, -11 in PW6B95-D3(BJ), -10 in PBE0-D3(BJ), +30 in r²SCAN-D4. Exact exchange favours such states, and the functionals don't all clearly prefer it, so every method's values are for the closed shell.", "The singlet saddle mixes spins (⟨S²⟩ is 0.40 in ωB97M-V, for 0), so one determinant describes it poorly, and nothing was projected out.", "On the potential the singlet saddle's descent towards the products stops in a strained form, about 62 kJ/mol over them. The way between the two wasn't sought, so the barrier may be higher."]}, "run_times": ["search over shapes, conformers and spins, with the learned potential OrbMol-v2, 3 runs (5 to 18 atoms): 20 to 210 s each on 4 vCPUs (AMD EPYC, Intel Xeon).", "ωB97X-D3(BJ) relaxations and vibrations, and single points in four functionals, in PySCF, 3 runs (5 to 13 atoms): 175 to 1,691 s each on 8 vCPUs (AMD EPYC).", "ωB97X-D3(BJ) relaxations and vibrations, and single points in four functionals, in PySCF, 3 runs (18 atoms): 1,710 to 4,139 s each on 16 vCPUs (AMD EPYC).", "search for a reaction's path, with the learned potential OrbMol-v2, 2 runs (18 atoms): 279 to 704 s each on 16 vCPUs (AMD EPYC, Intel Xeon).", "ωB97X-D3(BJ) saddle search and vibrations, and single points in four functionals, in PySCF (18 atoms): 4,755 s on 16 vCPUs (AMD EPYC).", "CCSD(T) in a triple-zeta basis, and MP2 in that and a quadruple-zeta one, in PySCF, 2 runs (5 to 13 atoms): 329 to 657 s each on 8 vCPUs (AMD EPYC).", "CCSD(T) in a triple-zeta basis, and MP2 in that and a quadruple-zeta one, in PySCF (18 atoms): 264 s on 32 vCPUs (AMD EPYC)."]}